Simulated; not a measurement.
{"series": "Light impurities in Nb, between the sites", "what_changes": "the guest", "about": "These values are gathered from the members' own records, and the series may have further members that aren't given here. A pair of members is compared in the methods that have both. The methods disagree on it if two put it in opposite orders, each by more than any stated margin, and it's otherwise too close to tell if one is within that margin. Signs are counted likewise. A percentage is null where the mean size is within the margin. Agreement between methods doesn't show that they're right.", "quantities": [{"quantity": "the static solution energy from the guest's element, in eV", "methods_and_checks": [{"for": ["H"], "about": "Calculated in VASP, in an ideal crystal, at r²SCAN's structures, which began from learned potentials' searches. The other methods are single points. A check against measurements of hydrogen in metals met our marks for the heats of solution, solubilities and vacancies' binding or dissociation energies."}, {"for": ["B", "C", "N", "O"], "about": "Calculated in VASP, in an ideal crystal, at r²SCAN's structures, which began from learned potentials' searches. The other methods are single points. A check against measurements of B, C, N or O in metals missed our marks for the heats of solution."}, {"for": ["F", "Cl"], "about": "Calculated in VASP, in an ideal crystal, at r²SCAN's structures, which began from learned potentials' searches. The other methods are single points. We found no sound measurement for this sort of guest and host, so these values are unchecked."}], "members": [{"member": "H", "note": "The guest's element is taken as H₂ gas.", "r²SCAN": -0.49, "r²SCAN+rVV10": -0.52, "PBEsol": -0.53, "RPBE": -0.27}, {"member": "B", "note": "The guest's element is taken as α-rhombohedral B.", "r²SCAN": -0.07, "r²SCAN+rVV10": -0.03, "PBEsol": 0.16, "RPBE": 0.01}, {"member": "C", "note": "The guest's element is taken as diamond, which is not its standard state.", "r²SCAN": -1.09, "r²SCAN+rVV10": -1.06, "PBEsol": -0.83, "RPBE": -0.92}, {"member": "N", "note": "The guest's element is taken as N₂ gas.", "r²SCAN": -2.85, "r²SCAN+rVV10": -2.98, "PBEsol": -2.76, "RPBE": -2.1}, {"member": "O", "note": "The guest's element is taken as O₂ gas.", "r²SCAN": -4.33, "r²SCAN+rVV10": -4.45, "PBEsol": -4.01, "RPBE": -3.4}, {"member": "F", "note": "The guest's element is taken as F₂ gas.", "r²SCAN": -2.35, "r²SCAN+rVV10": -2.41, "PBEsol": -1.72, "RPBE": -1.4}, {"member": "Cl", "note": "The guest's element is taken as Cl₂ gas.", "r²SCAN+rVV10": 0.52, "PBEsol": 0.83, "RPBE": 1.41}]}, {"quantity": "the static migration barrier in the easiest direction, in eV", "methods_and_checks": [{"for": ["H"], "about": "Calculated in VASP, in an ideal crystal, at r²SCAN's structures, which began from learned potentials' searches. The other methods are single points. A check against measurements of hydrogen in metals missed our marks for the activation energies."}, {"for": ["B", "C", "N", "O"], "about": "Calculated in VASP, in an ideal crystal, at r²SCAN's structures, which began from learned potentials' searches. The other methods are single points. A check against measurements of B, C, N or O in metals missed our marks for the diffusivities."}, {"for": ["F", "Cl"], "about": "Calculated in VASP, in an ideal crystal, at r²SCAN's structures, which began from learned potentials' searches. The other methods are single points. We found no sound measurement for this sort of guest and host, so these values are unchecked."}], "members": [{"member": "H", "note": "Its own record lists a doubt.", "r²SCAN": 0.15, "r²SCAN+rVV10": 0.15, "PBEsol": 0.15, "RPBE": 0.15}, {"member": "B", "r²SCAN": 0.86, "r²SCAN+rVV10": 0.86, "PBEsol": 0.89, "RPBE": 0.87}, {"member": "C", "r²SCAN": 1.38, "r²SCAN+rVV10": 1.39, "PBEsol": 1.44, "RPBE": 1.34}, {"member": "N", "r²SCAN": 1.46, "r²SCAN+rVV10": 1.49, "PBEsol": 1.5, "RPBE": 1.33}, {"member": "O", "r²SCAN": 1.13, "r²SCAN+rVV10": 1.17, "PBEsol": 1.12, "RPBE": 0.96}, {"member": "F", "r²SCAN": 0.58, "r²SCAN+rVV10": 0.6, "PBEsol": 0.53, "RPBE": 0.46}, {"member": "Cl", "r²SCAN": 1.05, "r²SCAN+rVV10": 1.08, "PBEsol": 1.09, "RPBE": 0.96}], "agreement": {"margin": 0.03, "all methods": {"on_each_member's_sign": {"agree": 7, "disagree": 0}, "on_each_pair's_order": {"agree": 19, "disagree": 0, "too_close_to_tell": 2}}, "r²SCAN+rVV10 against r²SCAN": {"on_each_member's_sign": {"agree": 7, "disagree": 0}, "on_each_pair's_order": {"agree": 21, "disagree": 0}, "mean_difference": 0.0186, "mean_absolute_difference_as_percent_of_the_mean_size": 2.0, "mean_absolute_difference_in_changes_between_members_as_percent_of_their_mean_size": 3.4}, "PBEsol against r²SCAN": {"on_each_member's_sign": {"agree": 7, "disagree": 0}, "on_each_pair's_order": {"agree": 20, "disagree": 0, "too_close_to_tell": 1}, "mean_difference": 0.0157, "mean_absolute_difference_as_percent_of_the_mean_size": 3.5, "mean_absolute_difference_in_changes_between_members_as_percent_of_their_mean_size": 8.1}, "RPBE against r²SCAN": {"on_each_member's_sign": {"agree": 7, "disagree": 0}, "on_each_pair's_order": {"agree": 19, "disagree": 0, "too_close_to_tell": 2}, "mean_difference": -0.0771, "mean_absolute_difference_as_percent_of_the_mean_size": 8.5, "mean_absolute_difference_in_changes_between_members_as_percent_of_their_mean_size": 15.2}}}, {"quantity": "log₁₀ of a lone interstitial's diffusivity in m²/s, in the fastest direction at 400 °C, by transition-state theory with the guest's own vibrations", "methods_and_checks": [{"for": ["H"], "about": "Calculated in VASP, in an ideal crystal, at r²SCAN's structures, which began from learned potentials' searches. The other methods are single points. A check against measurements of hydrogen in metals missed our marks for the activation energies."}, {"for": ["B", "C", "N", "O"], "about": "Calculated in VASP, in an ideal crystal, at r²SCAN's structures, which began from learned potentials' searches. The other methods are single points. A check against measurements of B, C, N or O in metals missed our marks for the diffusivities."}, {"for": ["F", "Cl"], "about": "Calculated in VASP, in an ideal crystal, at r²SCAN's structures, which began from learned potentials' searches. The other methods are single points. We found no sound measurement for this sort of guest and host, so these values are unchecked."}], "members": [{"member": "H", "note": "Its own record lists a doubt.", "r²SCAN": -7.7, "r²SCAN+rVV10": -7.7, "PBEsol": -7.7, "RPBE": -7.7}, {"member": "B", "r²SCAN": -13.0, "r²SCAN+rVV10": -13.0, "PBEsol": -13.2, "RPBE": -13.0}, {"member": "C", "r²SCAN": -16.8, "r²SCAN+rVV10": -16.9, "PBEsol": -17.3, "RPBE": -16.6}, {"member": "N", "r²SCAN": -17.5, "r²SCAN+rVV10": -17.7, "PBEsol": -17.8, "RPBE": -16.5}, {"member": "O", "r²SCAN": -15.2, "r²SCAN+rVV10": -15.5, "PBEsol": -15.1, "RPBE": -14.0}, {"member": "F", "r²SCAN": -11.5, "r²SCAN+rVV10": -11.7, "PBEsol": -11.2, "RPBE": -10.6}, {"member": "Cl", "r²SCAN": -14.7, "r²SCAN+rVV10": -14.9, "PBEsol": -15.0, "RPBE": -14.0}], "agreement": {"margin": 0.3, "all methods": {"on_each_member's_sign": {"agree": 7, "disagree": 0}, "on_each_pair's_order": {"agree": 19, "disagree": 0, "too_close_to_tell": 2}}, "r²SCAN+rVV10 against r²SCAN": {"on_each_member's_sign": {"agree": 7, "disagree": 0}, "on_each_pair's_order": {"agree": 21, "disagree": 0}, "mean_difference": -0.143, "mean_absolute_difference_as_percent_of_the_mean_size": 1.0, "mean_absolute_difference_in_changes_between_members_as_percent_of_their_mean_size": 3.3}, "PBEsol against r²SCAN": {"on_each_member's_sign": {"agree": 7, "disagree": 0}, "on_each_pair's_order": {"agree": 20, "disagree": 0, "too_close_to_tell": 1}, "mean_difference": -0.129, "mean_absolute_difference_as_percent_of_the_mean_size": 1.8, "mean_absolute_difference_in_changes_between_members_as_percent_of_their_mean_size": 8.3}, "RPBE against r²SCAN": {"on_each_member's_sign": {"agree": 7, "disagree": 0}, "on_each_pair's_order": {"agree": 19, "disagree": 0, "too_close_to_tell": 2}, "mean_difference": 0.571, "mean_absolute_difference_as_percent_of_the_mean_size": 4.1, "mean_absolute_difference_in_changes_between_members_as_percent_of_their_mean_size": 14.9}}}]}